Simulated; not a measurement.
{"series": "Diffusion of Zn in place of Ti, with one Ti vacancy, along grain boundaries of TiSi2 (C54)", "what_changes": "the boundary", "about": "These values are gathered from the members' own records, and the series may have further members that aren't given here. A pair of members is compared in the methods that have both. The methods disagree on it if two put it in opposite orders, each by more than any stated margin, and it's otherwise too close to tell if one is within that margin. Signs are counted likewise. A percentage is null where the mean size is within the margin. Agreement between methods doesn't show that they're right.", "quantities": [{"quantity": "migration barrier in the easiest direction, in eV", "methods_and_checks": ["r²SCAN forms and saddles in the DFT code, from a learned potential's search, with the other methods as single points on those structures, scaled to their own lattices. They're at 0 K, with one defect in a small periodic cell. Each migration barrier counts from the lowest state in its own cell, so a boundary that binds the mover can have a higher one than the crystal and still carry more. A migration barrier leaves out the cost of forming the defect. Antisites weren't sought beside a guest, while one of the host's own defects stands for any small group that was found with that atom less or more. Too few measurements could be compared to pass or fail our migration barriers in conducting compounds. The mean error of r²SCAN was 1.56 eV for 3 loosely measured activation energies of guests in films of TiN (205% of their size, with all of ours too high). Such measurements disagree widely, and a film may have open gaps between its grains."], "members": [{"member": "(011) twin boundary", "r²SCAN": 3.03, "PBEsol": 3.05, "RPBE": 2.83}, {"member": "(131) twin boundary", "note": "For Zn in place of Ti, with one Ti vacancy, at the boundary: in this narrow cell it can travel through its periodic image, by a closed row of displaced atoms or by leaving a part of itself behind, which is no lone defect's route. Such forms, and the hops whose proposed paths do so, were set aside. For Zn in place of Ti, with one Ti vacancy, at the boundary: its route along [10-1] passes a form with an atom on another element's site, and such routes weren't sought systematically. At the boundary a lone Ti vacancy's lowest route passes through antisites in r²SCAN. Those weren't sought systematically beside the guest, so the guest's barrier may be too high, and its values don't compare with that vacancy's.", "r²SCAN": 3.79, "PBEsol": 3.77, "RPBE": 3.51}, {"member": "(113) twin boundary", "note": "At the boundary a lone Ti vacancy's lowest route passes through antisites in r²SCAN. Those weren't sought systematically beside the guest, so the guest's barrier may be too high, and its values don't compare with that vacancy's.", "r²SCAN": 3.25, "PBEsol": 3.49, "RPBE": 3.15}], "agreement": {"margin": 0.05, "all methods": {"on_each_member's_sign": {"agree": 3, "disagree": 0}, "on_each_pair's_order": {"agree": 3, "disagree": 0}}, "PBEsol against r²SCAN": {"on_each_member's_sign": {"agree": 3, "disagree": 0}, "on_each_pair's_order": {"agree": 3, "disagree": 0}, "mean_difference": 0.08, "mean_absolute_difference_as_percent_of_the_mean_size": 2.8, "mean_absolute_difference_in_changes_between_members_as_percent_of_their_mean_size": 34.2}, "RPBE against r²SCAN": {"on_each_member's_sign": {"agree": 3, "disagree": 0}, "on_each_pair's_order": {"agree": 3, "disagree": 0}, "mean_difference": -0.193, "mean_absolute_difference_as_percent_of_the_mean_size": 5.8, "mean_absolute_difference_in_changes_between_members_as_percent_of_their_mean_size": 23.7}}}, {"quantity": "segregation energy of the lowest state, in eV (negative where it's bound)", "methods_and_checks": ["r²SCAN forms and saddles in the DFT code, from a learned potential's search, with the other methods as single points on those structures, scaled to their own lattices. They're at 0 K, with one defect in a small periodic cell. Each migration barrier counts from the lowest state in its own cell, so a boundary that binds the mover can have a higher one than the crystal and still carry more. A migration barrier leaves out the cost of forming the defect. Antisites weren't sought beside a guest, while one of the host's own defects stands for any small group that was found with that atom less or more. Too few measurements could be compared to pass or fail our migration barriers in conducting compounds. The mean error of r²SCAN was 1.56 eV for 3 loosely measured activation energies of guests in films of TiN (205% of their size, with all of ours too high). Such measurements disagree widely, and a film may have open gaps between its grains. The perfect crystal's energy, from which a segregation energy counts, is corrected to a cell of 384 sites, by r²SCAN's change there, in every method. "], "members": [{"member": "(011) twin boundary", "r²SCAN": -1.03, "PBEsol": -0.86, "RPBE": -0.91}, {"member": "(131) twin boundary", "note": "For Zn in place of Ti, with one Ti vacancy, at the boundary: in this narrow cell it can travel through its periodic image, by a closed row of displaced atoms or by leaving a part of itself behind, which is no lone defect's route. Such forms, and the hops whose proposed paths do so, were set aside. For Zn in place of Ti, with one Ti vacancy, at the boundary: its route along [10-1] passes a form with an atom on another element's site, and such routes weren't sought systematically. At the boundary a lone Ti vacancy's lowest route passes through antisites in r²SCAN. Those weren't sought systematically beside the guest, so the guest's barrier may be too high, and its values don't compare with that vacancy's.", "r²SCAN": -1.57, "PBEsol": -1.54, "RPBE": -1.49}, {"member": "(113) twin boundary", "note": "At the boundary a lone Ti vacancy's lowest route passes through antisites in r²SCAN. Those weren't sought systematically beside the guest, so the guest's barrier may be too high, and its values don't compare with that vacancy's.", "r²SCAN": -3.21, "PBEsol": -3.1, "RPBE": -2.89}], "agreement": {"margin": 0.05, "all methods": {"on_each_member's_sign": {"agree": 3, "disagree": 0}, "on_each_pair's_order": {"agree": 3, "disagree": 0}}, "PBEsol against r²SCAN": {"on_each_member's_sign": {"agree": 3, "disagree": 0}, "on_each_pair's_order": {"agree": 3, "disagree": 0}, "mean_difference": 0.103, "mean_absolute_difference_as_percent_of_the_mean_size": 5.3, "mean_absolute_difference_in_changes_between_members_as_percent_of_their_mean_size": 6.4}, "RPBE against r²SCAN": {"on_each_member's_sign": {"agree": 3, "disagree": 0}, "on_each_pair's_order": {"agree": 3, "disagree": 0}, "mean_difference": 0.173, "mean_absolute_difference_as_percent_of_the_mean_size": 9.0, "mean_absolute_difference_in_changes_between_members_as_percent_of_their_mean_size": 11.0}}}, {"quantity": "migration barrier in the easiest direction less the perfect crystal's, in eV", "methods_and_checks": ["r²SCAN forms and saddles in the DFT code, from a learned potential's search, with the other methods as single points on those structures, scaled to their own lattices. They're at 0 K, with one defect in a small periodic cell. Each migration barrier counts from the lowest state in its own cell, so a boundary that binds the mover can have a higher one than the crystal and still carry more. A migration barrier leaves out the cost of forming the defect. Antisites weren't sought beside a guest, while one of the host's own defects stands for any small group that was found with that atom less or more. Too few measurements could be compared to pass or fail our migration barriers in conducting compounds. The mean error of r²SCAN was 1.56 eV for 3 loosely measured activation energies of guests in films of TiN (205% of their size, with all of ours too high). Such measurements disagree widely, and a film may have open gaps between its grains."], "members": [{"member": "(011) twin boundary", "r²SCAN": -0.81, "PBEsol": -0.81, "RPBE": -0.74}, {"member": "(131) twin boundary", "note": "For Zn in place of Ti, with one Ti vacancy, at the boundary: in this narrow cell it can travel through its periodic image, by a closed row of displaced atoms or by leaving a part of itself behind, which is no lone defect's route. Such forms, and the hops whose proposed paths do so, were set aside. For Zn in place of Ti, with one Ti vacancy, at the boundary: its route along [10-1] passes a form with an atom on another element's site, and such routes weren't sought systematically. At the boundary a lone Ti vacancy's lowest route passes through antisites in r²SCAN. Those weren't sought systematically beside the guest, so the guest's barrier may be too high, and its values don't compare with that vacancy's.", "r²SCAN": -0.05, "PBEsol": -0.09, "RPBE": -0.06}, {"member": "(113) twin boundary", "note": "At the boundary a lone Ti vacancy's lowest route passes through antisites in r²SCAN. Those weren't sought systematically beside the guest, so the guest's barrier may be too high, and its values don't compare with that vacancy's.", "r²SCAN": -0.59, "PBEsol": -0.36, "RPBE": -0.42}], "agreement": {"margin": 0.05, "all methods": {"on_each_member's_sign": {"agree": 2, "disagree": 0, "too_close_to_tell": 1}, "on_each_pair's_order": {"agree": 3, "disagree": 0}}, "PBEsol against r²SCAN": {"on_each_member's_sign": {"agree": 2, "disagree": 0, "too_close_to_tell": 1}, "on_each_pair's_order": {"agree": 3, "disagree": 0}, "mean_difference": 0.0633, "mean_absolute_difference_as_percent_of_the_mean_size": 18.6, "mean_absolute_difference_in_changes_between_members_as_percent_of_their_mean_size": 35.5}, "RPBE against r²SCAN": {"on_each_member's_sign": {"agree": 2, "disagree": 0, "too_close_to_tell": 1}, "on_each_pair's_order": {"agree": 3, "disagree": 0}, "mean_difference": 0.0767, "mean_absolute_difference_as_percent_of_the_mean_size": 17.2, "mean_absolute_difference_in_changes_between_members_as_percent_of_their_mean_size": 23.7}}}, {"quantity": "activation energy of that mover's dilute flux in the easiest direction less the perfect crystal's, in eV (with the segregation energy counted)", "methods_and_checks": ["r²SCAN forms and saddles in the DFT code, from a learned potential's search, with the other methods as single points on those structures, scaled to their own lattices. They're at 0 K, with one defect in a small periodic cell. Each migration barrier counts from the lowest state in its own cell, so a boundary that binds the mover can have a higher one than the crystal and still carry more. A migration barrier leaves out the cost of forming the defect. Antisites weren't sought beside a guest, while one of the host's own defects stands for any small group that was found with that atom less or more. Too few measurements could be compared to pass or fail our migration barriers in conducting compounds. The mean error of r²SCAN was 1.56 eV for 3 loosely measured activation energies of guests in films of TiN (205% of their size, with all of ours too high). Such measurements disagree widely, and a film may have open gaps between its grains. The perfect crystal's energy, from which a segregation energy counts, is corrected to a cell of 384 sites, by r²SCAN's change there, in every method. "], "members": [{"member": "(011) twin boundary", "r²SCAN": -1.84, "PBEsol": -1.66, "RPBE": -1.65}, {"member": "(131) twin boundary", "note": "For Zn in place of Ti, with one Ti vacancy, at the boundary: in this narrow cell it can travel through its periodic image, by a closed row of displaced atoms or by leaving a part of itself behind, which is no lone defect's route. Such forms, and the hops whose proposed paths do so, were set aside. For Zn in place of Ti, with one Ti vacancy, at the boundary: its route along [10-1] passes a form with an atom on another element's site, and such routes weren't sought systematically. At the boundary a lone Ti vacancy's lowest route passes through antisites in r²SCAN. Those weren't sought systematically beside the guest, so the guest's barrier may be too high, and its values don't compare with that vacancy's.", "r²SCAN": -1.62, "PBEsol": -1.63, "RPBE": -1.55}, {"member": "(113) twin boundary", "note": "At the boundary a lone Ti vacancy's lowest route passes through antisites in r²SCAN. Those weren't sought systematically beside the guest, so the guest's barrier may be too high, and its values don't compare with that vacancy's.", "r²SCAN": -3.8, "PBEsol": -3.46, "RPBE": -3.31}], "agreement": {"margin": 0.05, "all methods": {"on_each_member's_sign": {"agree": 3, "disagree": 0}, "on_each_pair's_order": {"agree": 2, "disagree": 0, "too_close_to_tell": 1}}, "PBEsol against r²SCAN": {"on_each_member's_sign": {"agree": 3, "disagree": 0}, "on_each_pair's_order": {"agree": 2, "disagree": 0, "too_close_to_tell": 1}, "mean_difference": 0.17, "mean_absolute_difference_as_percent_of_the_mean_size": 7.3, "mean_absolute_difference_in_changes_between_members_as_percent_of_their_mean_size": 16.1}, "RPBE against r²SCAN": {"on_each_member's_sign": {"agree": 3, "disagree": 0}, "on_each_pair's_order": {"agree": 3, "disagree": 0}, "mean_difference": 0.25, "mean_absolute_difference_as_percent_of_the_mean_size": 10.3, "mean_absolute_difference_in_changes_between_members_as_percent_of_their_mean_size": 19.3}}}]}